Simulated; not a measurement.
{"property": "segregation of a dopant, solute or vacancy to a planar fault", "host": "W", "host_structure": "bcc", "fault": "coherent twin boundary on (1 1 2)", "guest": "Y on a site of W", "series": ["Guests on sites of W at the coherent twin boundary on (1 1 2) in bcc W"], "definition": "A segregation energy is that of the cell with the guest at a site, less that with it at the reference, 9.1 Å from the fault's middle. A negative one means that the fault binds the guest. The crystal is mirrored across the boundary.", "method": "r²SCAN, with plane waves and PAW, in a fixed periodic cell of 168 sites, in which the faults lie 18 Å apart and the guest 9.0 Å from its images. The learned potential PET-MAD, which knows no charge, relaxed 15 starts, with the guest or its neighbours pushed off each site. r²SCAN relaxed every atom, from each ideal site, keeping each start's symmetry, with each grain's centre held sideways, and also the joint centre of the two twin planes. The plane waves faded out smoothly about a cutoff of 330 eV, with Gaussian smearing of 0.2 eV, and energies are taken to zero width. It was relaxed on 4×4×1 k-points, and its energy is on 7×7×2. The DFT code's search for lower electronic states ran on each final structure, on the coarser mesh, and included magnetic ones. PBEsol and RPBE repeated the main sites as single points on r²SCAN's structures, at 330 and 330 eV. The structures were scaled by 0.995 for PBEsol and 1.009 for RPBE, which brings the pure host to that functional's own volume. There is no spin–orbit coupling, and no vibration or temperature. Neighbours are listed out to 3.35 Å, or to 1.22 times the nearest one's distance if that is more.", "known_errors": "These segregation energies haven't been checked against measurements. Wider or longer cells, or denser k-meshes, moved the energies of ten substitutional solutes in nonmagnetic elemental metals by 0.005 eV (5%) on average, and at most by 0.02. Larger cells weren't tried in compounds. A search with three times the starts and no symmetry changed one of 13 cases drawn at random, none of them an interstitial, by over 0.01 eV. That was Ni in TiN, by 0.06, which can leave its site in several directions. A metal's expansion is an estimate, corrected by the finer mesh's stress and a guessed stiffness, and can differ by 0.05 Å from its relaxed structure's.", "doubts": ["Some of these results are doubtful; see the notes after them."], "segregation_energy_on_the_site_nearest_the_fault's_middle_eV": {"r2SCAN": -0.267, "PBEsol": -0.175, "RPBE": -0.224}, "agreement": "The methods agree on the sign. They span 0.092, or 41% of their mean size.", "lowest_site_near_the_fault": {"height_ang": -1.37, "segregation_energy_eV": {"r2SCAN": -0.335, "PBEsol": -0.232, "RPBE": -0.258}}, "sites": [{"height_ang": 0.0, "segregation_energy_eV": {"r2SCAN": -0.267, "PBEsol": -0.175, "RPBE": -0.224}, "r2SCAN": {"without_the_guest": {"neighbours_ang": "2 W at 2.744, 6 W at 2.787, 4 W at 3.190, 2 W at 3.215", "bader_charge_e": 0.02}, "neighbours_ang": "1 W at 2.837, 2 W at 2.853, 4 W at 2.873, 1 W at 2.880, 4 W at 3.197, 2 W at 3.258", "move_off_the_site_ang": 0.02, "bader_charge_e": 1.34, "segregation_on_the_coarser_mesh_eV": -0.254}}, {"height_ang": -1.37, "segregation_energy_eV": {"r2SCAN": -0.335, "PBEsol": -0.232, "RPBE": -0.258}, "r2SCAN": {"without_the_guest": {"neighbours_ang": "1 W at 2.721, 2 W at 2.729, 3 W at 2.743, 2 W at 2.788, 1 W at 3.154, 2 W at 3.161, 2 W at 3.190", "bader_charge_e": -0.02}, "neighbours_ang": "1 W at 2.774, 1 W at 2.817, 2 W at 2.826, 1 W at 2.880, 3 W at 2.887, 2 W at 3.164, 1 W at 3.211, 2 W at 3.239", "move_off_the_site_ang": 0.11, "bader_charge_e": 1.29, "segregation_on_the_coarser_mesh_eV": -0.328}}, {"height_ang": -2.63, "segregation_energy_eV": {"r2SCAN": 0.058}, "r2SCAN": {"without_the_guest": {"neighbours_ang": "2 W at 2.729, 3 W at 2.743, 2 W at 2.752, 1 W at 2.785, 4 W at 3.163, 1 W at 3.172, 1 W at 3.215", "bader_charge_e": 0.0}, "neighbours_ang": "3 W at 2.805, 1 W at 2.817, 3 W at 2.833, 1 W at 2.859, 4 W at 3.189, 1 W at 3.219, 1 W at 3.237", "move_off_the_site_ang": 0.02, "bader_charge_e": 1.29, "segregation_on_the_coarser_mesh_eV": 0.058}}, {"height_ang": -7.81, "segregation_energy_eV": {"r2SCAN": 0.026}, "r2SCAN": {"without_the_guest": {"neighbours_ang": "7 W at 2.745, 1 W at 2.749, 6 W at 3.170", "bader_charge_e": 0.0}, "neighbours_ang": "2 W at 2.812, 4 W at 2.820, 2 W at 2.827, 5 W at 3.196, 1 W at 3.200", "move_off_the_site_ang": 0.0, "bader_charge_e": 1.29, "segregation_on_the_coarser_mesh_eV": 0.035}}, {"height_ang": -9.11, "role": "the reference", "stands_at_eV": 0.0, "r2SCAN": {"without_the_guest": {"neighbours_ang": "8 W at 2.745, 6 W at 3.169", "bader_charge_e": 0.0}, "neighbours_ang": "2 W at 2.812, 4 W at 2.820, 2 W at 2.825, 6 W at 3.196", "move_off_the_site_ang": 0.0, "bader_charge_e": 1.29}}], "relaxation_volume_at_the_reference_from_the_cell's_pressure_r2SCAN_ang3": 6.9, "clean_fault_r2SCAN": {"energy_mJ_per_m2": 827, "expansion_along_the_normal_ang": 0.09, "volume_for_each_site_ang3": 16.0}, "perfect_crystal_r2SCAN": {"space_group": "Im-3m (229)", "unstrained_cell_to_which_the_indices_refer": {"a_ang": 3.169, "b_ang": 3.169, "c_ang": 3.169, "alpha": 90.0, "beta": 90.0, "gamma": 90.0}, "bulk_modulus_at_fixed_shape_and_sites_GPa": 319}, "structures_r2SCAN": {"about": "The atoms are those nearest the guest, in Å from it, with z along the fault's normal.", "cell_ang": [[0.0, -8.963, 0.0], [8.233, 4.482, 0.0], [0.0, 0.0, 36.425]], "at_a_height_of_0.0_ang": ["Y 0.000 0.000 0.000", "W -2.837 0.000 0.000", "W -0.895 0.000 -2.709", "W -0.895 0.000 2.709", "W 0.988 -2.300 -1.410", "W 0.988 -2.300 1.410", "W 0.988 2.300 -1.410", "W 0.988 2.300 1.410", "W 2.880 0.000 0.000", "W -1.802 2.247 -1.387", "W -1.802 2.247 1.387", "W -1.802 -2.247 -1.387", "W -1.802 -2.247 1.387", "W 1.870 0.000 -2.668", "W 1.870 0.000 2.668", "W 0.018 4.482 0.000", "W -3.636 0.000 -2.655", "W -3.636 0.000 2.655", "W 3.706 -2.235 -1.385", "W 3.706 -2.235 1.385", "W 3.706 2.235 -1.385", "W 3.706 2.235 1.385", "W 0.049 -2.249 -3.962", "W 0.049 -2.249 3.962", "W 0.049 2.249 -3.962", "W 0.049 2.249 3.962"], "at_the_reference": ["Y 0.000 0.000 0.000", "W 2.812 0.000 -0.004", "W -2.812 0.000 0.004", "W -0.936 2.302 1.333", "W 0.936 2.302 -1.333", "W -0.936 -2.302 1.333", "W 0.936 -2.302 -1.333", "W -0.939 0.000 -2.664", "W 0.939 0.000 2.664", "W -1.848 2.253 -1.311", "W 1.848 2.253 1.311", "W -1.848 -2.253 -1.311", "W 1.848 -2.253 1.311", "W -1.833 0.000 2.620", "W 1.833 0.000 -2.620", "W 0.000 -4.482 0.000", "W -3.656 -2.240 1.312", "W 3.656 2.240 -1.312", "W -3.656 2.240 1.312", "W 3.656 -2.240 -1.312", "W 3.675 0.000 2.606", "W -3.675 0.000 -2.606", "W 0.006 2.249 3.910", "W -0.006 2.249 -3.910", "W 0.006 -2.249 3.910", "W -0.006 -2.249 -3.910"]}, "notes_on_the_results": {"doubts": ["The two farthest sites differ by 0.026 eV, or 8% of the largest energy near the fault, so the reference is that uncertain."]}, "run_times": ["r²SCAN relaxation of the perfect crystal, in the DFT code (1 atoms): 11 s on 8 vCPUs (AMD EPYC).", "a search of a boundary's structures on the learned potential PET-MAD (28 atoms): 39 s on 16 vCPUs (Intel Xeon).", "r²SCAN relaxation of a fault, with single points of it and of the perfect crystal, in the DFT code (28 atoms): 978 s on 16 vCPUs (AMD EPYC).", "a search of a guest's sites and forms on the learned potential PET-MAD (168 atoms): 37 s on 16 vCPUs (Intel Xeon).", "r²SCAN runs of the wide cell without a guest, in the DFT code, 2 runs (168 atoms): 219 to 742 s each on 16 vCPUs (AMD EPYC, Intel Xeon).", "r²SCAN relaxation and single point of a guest at one site, in the DFT code, 5 runs (168 atoms): 1,107 to 2,970 s each on 32 vCPUs (AMD EPYC, AMD EPYC 9755, Intel Xeon).", "PBEsol search for the perfect crystal's volume, in the DFT code (1 atoms): 5 s on 8 vCPUs (AMD EPYC).", "PBEsol single points on r²SCAN's structures, in the DFT code, 3 runs (168 atoms): 1,530 to 2,076 s each on 16 vCPUs (Intel Xeon, Intel Xeon 6975P-C).", "RPBE search for the perfect crystal's volume, in the DFT code (1 atoms): 5 s on 8 vCPUs (AMD EPYC).", "RPBE single points on r²SCAN's structures, in the DFT code, 3 runs (168 atoms): 810 to 3,034 s each on 16 vCPUs (AMD EPYC, Intel Xeon)."]}